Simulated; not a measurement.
{"material": "P6₃mc BeO(10-10) on Fm-3m LiI(100)", "family": "junctions of semiconductors and insulators", "design": {"substrate": "LiI", "film": "BeO", "fit": 1}, "method": "One abrupt interface between two stoichiometric slabs in vacuum, at 0 K, with the film strained to the substrate. Indices are on the axes of each space group's standard setting. Each crystal was relaxed beforehand in r²SCAN+rVV10 in VASP. The learned potential PET-MAD ranked its faces and endings, and with D3 chose the arrangement, and but for magnetic metals and some other magnets set the film's thinning and inner displacements and each slab's far face, which DFT holds as they are. r²SCAN+rVV10 in our DFT code (PAW, 480 eV, dipole correction) relaxed up to 6 Å on each side of the interface, and the same atoms of each slab alone, for up to three pairs of endings. The values are those of the pair with the highest work of separation less the cost of its two cuts, which is the potential's less what the bare slabs gain in DFT. Band edges are those of the unstrained bulk crystals in HSE06, plus any spin–orbit shift from r²SCAN in VASP, lined up by the atoms' potentials in each slab's middle, and followed to the interface along any field there.", "check_against_measurements": {"summary": "The valence offsets were compared with published measurements on 103 pairs, whatever face was measured, and the conduction offsets on 40, many of them derived from measured gaps. They were 0.91 and 0.93 eV off (root mean square). Half of the valence offsets were within 0.38 eV, but 19 missed by over 1 eV, and the worst by 3.9 eV. Sorted afterwards, those with a face that is said to be made neutral by a partly filled plane, or with a warning of a field, did no better than predicting no change, and those with a gap of over 6 eV were about 1.2 eV off. The work and the dipole are unchecked. About a fifth of the library was added after this comparison: most of its magnets, ordered alloys and semimetals, every crystal of over 24 atoms, and those with Pr, Nd or a noble gas.", "properties": {"valence offset": {"bar": "missed, with a mean error in a change of 0.92 eV, against a bar of 0.35 and 1.76 for predicting no change", "least_change_taken_as_resolved": "0.95 eV"}, "conduction offset": {"bar": "missed, with a mean error in a change of 0.70 eV, against a bar of 0.35 and 1.42 for predicting no change", "least_change_taken_as_resolved": "0.95 eV"}}}, "known_limit": "Our DFT code often warns that a k-mesh, which is shifted off Γ, lacks the crystal's symmetry. For 107 bulk crystals with that warning, the HSE06 gaps were within 0.1 eV of VASP's. Its effect on the slabs is untested.", "warnings": ["Nothing tests how far the two crystals would react in time, or whether this interface could be grown. Other faces, endings or oxygen contents can give very different values."], "substrate": {"formula": "LiI", "space_group": "Fm-3m", "lattice_lengths_A": [5.97, 5.97, 5.97], "face": "(100)", "cells_in_the_ending": 1, "outer_planes_before_relaxing": "LiI, LiI at 3.0 Å", "on_the_relaxed_bare_face": "each element's outermost atom lies at a depth of 0.0 Å for I and 0.3 Å for Li", "hse06_gap_eV": 4.96, "r2scan_rvv10_gap_without_spin_orbit_coupling_eV": 4.96, "spin_orbit_coupling_included": true, "bare_ionisation_energy_eV": 6.12, "bare_electron_affinity_eV": 1.15}, "film": {"formula": "BeO", "space_group": "P6_3mc", "lattice_lengths_A": [2.689, 2.689, 4.366], "face": "(10-10)", "cells_in_the_ending": 1, "outer_planes_before_relaxing": "BeO, BeO at 0.8 Å, BeO at 2.3 Å", "on_the_relaxed_bare_face": "each element's outermost atom lies at a depth of 0.0 Å for O and 0.2 Å for Be", "note": "The lattice lengths are the unstrained crystal's, and the bare levels the strained film's.", "hse06_gap_eV": 9.59, "r2scan_rvv10_gap_without_spin_orbit_coupling_eV": 8.51, "spin_orbit_coupling_included": false, "bare_ionisation_energy_eV": 8.47, "bare_electron_affinity_eV": -1.13}, "fit": "3 cells of BeO(10-10) on 2 of LiI(100), with [0001] along [011], in 35.6 Å² and 112 atoms; the film is strained by +4.7% and −3.3% in the plane and −0.6% along its normal", "values": {"valence_offset_eV": -2.82, "conduction_offset_eV": 1.81, "work_of_separation_J_per_m2": 0.65, "shortest_distance_across_A": 2.05, "interface_dipole_eV": -0.47, "alignment": "straddling (type I), with the lower conduction edge in LiI and the higher valence edge in LiI"}, "standard_errors": {}, "definitions": {"valence_offset_eV": "The film's valence edge less the substrate's.", "conduction_offset_eV": "The film's conduction edge less the substrate's.", "work_of_separation_J_per_m2": "The energy to part the interface into two relaxed slabs, with the film still strained.", "shortest_distance_across_A": "The shortest distance between an atom of the substrate and one of the film.", "interface_dipole_eV": "How far joining raises the film's levels against the substrate's, from where a common vacuum level puts them."}, "search": ["the learned potential PET-MAD, with D3's dispersion, relaxed 32 placings, and has a work of separation of 0.73 J/m² for this one", "LiI ends, before relaxing and in one cell of its face, in LiI, LiI at 3.0 Å", "BeO ends, before relaxing and in one cell of its face, in BeO, BeO at 0.8 Å, BeO at 2.3 Å"], "other_endings": [], "bonding": "shortest distance across 2.05 Å (O–Li, the film's atom first); contacts within 1.17 times their covalent radii and 0.7 Å of both atoms' shortest: O–Li 5.6 per nm² at 2.05 Å, Be–I 2.8 per nm² at 2.59 Å", "structure": {"cell_A": [[4.222, 0.0, 0.0], [0.0, 8.443, 0.0], [0.0, 0.0, 48.0]], "symbols": "Li I Li I Li I Li I Li I Li I Li I Li I Li I Li I Li I Li I Li I Li I Be O Be O Be O Be O Be O Be O Be O Be O Be O Be O Be O Be O Be O Be O Be O Be O Be O Be O Be O Be O Be O Be O Be O Be O Be O Be O Be O Be O Be O Be O Be O Be O Be O Be O Be O Be O Be O Be O Be O Be O Be O Be O", "substrate_atoms": 28, "positions_from_the_learned_potential_A": [[0.01, 0.0, 6.82], [2.12, 2.11, 6.55], [2.12, 2.12, 9.48], [0.0, 8.44, 9.61], [0.0, 8.44, 12.53], [2.11, 2.11, 12.53], [2.11, 2.11, 15.52], [0.0, 0.0, 15.52], [0.0, 8.44, 18.5], [2.11, 2.11, 18.5], [2.08, 2.11, 21.41], [4.21, 8.43, 21.46], [4.16, 0.16, 24.91], [2.09, 2.11, 24.31], [0.01, 4.22, 6.82], [2.12, 6.33, 6.55], [2.12, 6.34, 9.48], [0.0, 4.22, 9.61], [0.0, 4.22, 12.53], [2.11, 6.33, 12.53], [2.11, 6.33, 15.52], [4.22, 4.22, 15.52], [0.0, 4.22, 18.5], [2.11, 6.33, 18.5], [2.07, 6.33, 21.45], [4.21, 4.24, 21.46], [4.15, 4.02, 24.92], [2.17, 6.33, 24.45], [3.69, 2.08, 41.23], [2.21, 2.08, 41.45], [1.72, 0.67, 40.83], [0.08, 0.67, 40.78], [3.8, 0.67, 39.16], [2.19, 0.67, 39.17], [1.71, 2.08, 38.45], [0.08, 2.08, 38.46], [3.81, 2.08, 36.89], [2.19, 2.08, 36.87], [1.7, 0.67, 36.12], [0.08, 0.67, 36.14], [3.81, 0.67, 34.58], [2.19, 0.67, 34.56], [1.7, 2.08, 33.81], [0.08, 2.07, 33.83], [3.81, 2.08, 32.26], [2.19, 2.08, 32.24], [1.7, 0.67, 31.49], [0.08, 0.67, 31.51], [3.81, 0.67, 29.95], [2.19, 0.67, 29.93], [1.69, 7.7, 29.22], [0.08, 7.72, 29.22], [3.82, 2.08, 27.54], [2.19, 2.08, 27.63], [1.6, 0.67, 27.13], [0.1, 0.65, 26.87], [3.69, 4.89, 41.23], [2.21, 4.89, 41.45], [1.72, 3.48, 40.83], [0.08, 3.48, 40.78], [3.8, 3.48, 39.16], [2.19, 3.48, 39.17], [1.71, 4.89, 38.45], [0.08, 4.89, 38.46], [3.81, 4.89, 36.89], [2.19, 4.89, 36.87], [1.7, 3.49, 36.12], [0.08, 3.48, 36.14], [3.81, 3.48, 34.58], [2.19, 3.48, 34.56], [1.7, 4.89, 33.81], [0.08, 4.89, 33.83], [3.81, 4.89, 32.26], [2.19, 4.89, 32.24], [1.7, 3.49, 31.49], [0.08, 3.48, 31.51], [3.81, 3.48, 29.95], [2.19, 3.48, 29.93], [1.69, 2.08, 29.24], [0.08, 2.08, 29.18], [3.82, 4.91, 27.62], [2.2, 4.88, 27.61], [1.6, 3.48, 27.13], [0.1, 3.51, 26.87], [3.69, 7.71, 41.23], [2.21, 7.71, 41.45], [1.72, 6.3, 40.83], [0.08, 6.3, 40.78], [3.8, 6.3, 39.16], [2.19, 6.3, 39.17], [1.71, 7.71, 38.45], [0.08, 7.7, 38.46], [3.81, 7.71, 36.89], [2.19, 7.7, 36.87], [1.7, 6.3, 36.12], [0.08, 6.3, 36.14], [3.81, 6.3, 34.58], [2.19, 6.3, 34.56], [1.7, 7.71, 33.81], [0.08, 7.7, 33.83], [3.81, 7.71, 32.26], [2.19, 7.7, 32.24], [1.7, 6.3, 31.49], [0.08, 6.3, 31.51], [3.82, 6.3, 29.95], [2.19, 6.3, 29.92], [1.69, 4.9, 29.22], [0.08, 4.88, 29.22], [3.82, 7.69, 27.61], [2.2, 7.72, 27.61], [1.63, 6.3, 26.96], [0.1, 6.3, 27.01]], "relaxed_positions_A": [[0.01, 0.0, 6.82], [2.12, 2.11, 6.55], [2.12, 2.12, 9.48], [0.0, 8.44, 9.61], [0.0, 8.44, 12.53], [2.11, 2.11, 12.53], [2.11, 2.11, 15.52], [0.0, 0.0, 15.52], [0.0, 8.44, 18.5], [2.11, 2.11, 18.5], [2.1, 2.11, 21.36], [4.21, 8.43, 21.5], [4.15, 0.15, 24.92], [2.1, 2.11, 24.37], [0.01, 4.22, 6.82], [2.12, 6.33, 6.55], [2.12, 6.34, 9.48], [0.0, 4.22, 9.61], [0.0, 4.22, 12.53], [2.11, 6.33, 12.53], [2.11, 6.33, 15.52], [4.22, 4.22, 15.52], [0.0, 4.22, 18.5], [2.11, 6.33, 18.5], [2.09, 6.33, 21.37], [4.21, 4.23, 21.49], [4.15, 4.04, 24.93], [2.18, 6.33, 24.47], [3.7, 2.08, 41.27], [2.21, 2.08, 41.49], [1.72, 0.67, 40.87], [0.09, 0.67, 40.82], [3.8, 0.67, 39.2], [2.2, 0.67, 39.21], [1.71, 2.08, 38.49], [0.09, 2.08, 38.5], [3.81, 2.08, 36.93], [2.19, 2.08, 36.91], [1.7, 0.67, 36.16], [0.08, 0.67, 36.18], [3.81, 0.67, 34.62], [2.19, 0.67, 34.6], [1.7, 2.08, 33.85], [0.08, 2.08, 33.87], [3.81, 2.08, 32.3], [2.19, 2.08, 32.29], [1.7, 0.67, 31.54], [0.08, 0.67, 31.55], [3.82, 0.68, 29.98], [2.19, 0.67, 29.97], [1.69, 7.7, 29.24], [0.08, 7.72, 29.26], [3.82, 2.08, 27.57], [2.19, 2.08, 27.67], [1.61, 0.68, 27.13], [0.1, 0.65, 26.9], [3.7, 4.9, 41.27], [2.21, 4.89, 41.49], [1.72, 3.49, 40.87], [0.09, 3.49, 40.82], [3.8, 3.49, 39.2], [2.2, 3.49, 39.21], [1.71, 4.89, 38.49], [0.09, 4.89, 38.5], [3.81, 4.9, 36.93], [2.19, 4.89, 36.91], [1.7, 3.49, 36.16], [0.08, 3.49, 36.18], [3.81, 3.49, 34.62], [2.19, 3.49, 34.6], [1.7, 4.9, 33.85], [0.08, 4.89, 33.87], [3.81, 4.9, 32.3], [2.19, 4.89, 32.29], [1.7, 3.49, 31.54], [0.08, 3.49, 31.55], [3.82, 3.48, 29.98], [2.19, 3.48, 29.97], [1.7, 2.08, 29.26], [0.08, 2.08, 29.22], [3.83, 4.92, 27.64], [2.2, 4.87, 27.64], [1.61, 3.48, 27.12], [0.1, 3.51, 26.9], [3.7, 7.71, 41.27], [2.21, 7.71, 41.49], [1.72, 6.3, 40.87], [0.09, 6.3, 40.82], [3.8, 6.3, 39.2], [2.2, 6.3, 39.21], [1.71, 7.71, 38.49], [0.09, 7.71, 38.5], [3.81, 7.71, 36.93], [2.19, 7.71, 36.91], [1.7, 6.3, 36.16], [0.08, 6.3, 36.18], [3.81, 6.3, 34.62], [2.19, 6.3, 34.6], [1.7, 7.71, 33.85], [0.08, 7.71, 33.87], [3.81, 7.71, 32.3], [2.19, 7.71, 32.29], [1.7, 6.3, 31.54], [0.08, 6.3, 31.55], [3.82, 6.3, 29.98], [2.19, 6.3, 29.96], [1.69, 4.9, 29.24], [0.08, 4.88, 29.26], [3.82, 7.69, 27.63], [2.2, 7.73, 27.64], [1.62, 6.3, 27.0], [0.1, 6.3, 27.05]], "largest_force_eV_per_A": 0.074}, "run_times": ["structure search with the learned potential PET-MAD and D3 (112 atoms): 255 s on 16 vCPUs (AMD EPYC).", "r²SCAN+rVV10 potentials and edges of a bulk crystal in our DFT code, 2 runs (2 to 4 atoms): 3 to 4 s each on 16 vCPUs (AMD EPYC).", "HSE06 band edges of a bulk crystal in our DFT code, 2 runs (2 to 4 atoms): 4 to 6 s each on 16 vCPUs (AMD EPYC).", "r²SCAN+rVV10 relaxation of a slab in our DFT code, 3 runs (28 to 112 atoms): 34 to 149 s each on 16 vCPUs (AMD EPYC, Intel Xeon).", "r²SCAN+rVV10 single point of a slab in our DFT code, 3 runs (28 to 112 atoms): 27 to 72 s each on 16 vCPUs (AMD EPYC, Intel Xeon)."]}